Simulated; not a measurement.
{"formula": "In3AlSb4", "space_group": "I-42m", "property": "lattice thermal conductivity", "of": {"temperature_K": 600}, "method": {"name": "the phonons' Boltzmann equation with three-phonon, four-phonon and isotope scattering, and wave-like tunnelling between branches, on forces from r²SCAN+rVV10", "program": "The DFT code, phono3py 4.13 and FourPhonon 1.3, with our own scripts for the force constants", "known_error": "In our test of r²SCAN near 300 K on 44 crystals that are bonded in three dimensions, it lay typically 13% above single crystals' measured values and 50% above polycrystals', and one in ten was off by a factor of 2."}, "notes": ["In and Al are ordered here on sites with like surroundings, over which a real sample may mix them at random. The conductivity is the ordered model's. Scattering by disorder is left out, so the disordered alloy's may be several times lower, above all where it mixes unlike masses.", "The conductivity is a mean over directions, for the perfect lattice as it is at 0 K, whether or not that survives to this temperature.", "The force constants were fitted to the forces in 140 randomly displaced supercells, with Born charges found by perturbation theory with r²SCAN.", "The strongest bonds set the cubic forces' share, which says little of a loosely held atom.", "The carriers' medians are weighted by the heat that each mode carries, and that of the free path needn't be the product of the other two. These medians follow whichever modes still carry the heat, so more scattering can raise them.", "Branches are counted from the lowest at each wavevector.", "The phonons' mesh has 1,210 wavevectors, and a listed mode's share of the heat is that of all its equivalent wavevectors together. The modes nearest Γ also stand for the longer waves that the mesh misses, so their shares, and those of the lowest frequencies, depend on the mesh. The four-phonon rates are sampled at random, so the lifetime and share of a mode that is scattered mostly that way can be far off.", "Tunnelling between branches is in the conductivity, and is left out of the shares of the heat and of the medians. Tunnelling isn't calculated again for any figure in grains, with one isotope or without four-phonon scattering.", "The grains' walls are taken to scatter every phonon.", "Wavevectors q are in the reciprocal axes of the conventional cell.", "The values leave out spin–orbit coupling.", "The remaining notes are on the crystal's structure and ground state.", "Without spin–orbit coupling, a narrow gap in r²SCAN+rVV10 of a compound of Sb, Te, Hg or Tl can be too wide as well as too narrow.", "With spin–orbit coupling a gap in r²SCAN+rVV10 is usually too narrow, so it needn't be nearer the real one than the gap without."], "structure": {"cell": {"a": 6.425, "c": 12.845}, "sites": [["In", "2a", 0, 0, 0], ["In", "4d", 0, 0.5, 0.25], ["Al", "2b", 0, 0, 0.5], ["Sb", "8i", 0.2395, 0.2395, 0.3792]], "relaxed_in": "r²SCAN+rVV10", "starting_structure": "a guess, made by putting other elements into another crystal's structure, and relaxing or resizing it with learned potentials"}, "values": {"conductivity_W_per_m_K": 4.7, "conductivity_by_axis_W_per_m_K": {"a": 5.0, "b": 5.0, "c": 4.3}, "isotopically_pure_conductivity_W_per_m_K": 4.8, "conductivity_in_100_nm_grains_W_per_m_K": 2.2, "lattice_thermal_diffusivity_mm2_per_s": 3.9, "isochoric_heat_capacity_MJ_per_m3_K": 1.23, "heat_carriers": {"median_free_path_nm": 140, "median_speed_km_per_s": 2.0, "median_lifetime_ps": 73, "percent_of_heat_capacity_that_carries_half_the_heat": 0.58}, "frequency_below_which_heat_is_carried_cm-1": {"50%": 27, "90%": 66}, "percent_of_heat_by_frequency_cm-1": {"0 to 20": 34, "20 to 30": 24, "30 to 40": 19, "40 to 50": 7, "50 to 60": 4, "60 to 70": 3, "70 to 80": 1, "80 to 90": 2, "90 to 100": 1, "over 100": 4}, "percent_of_heat_by_branch": {"1": 30, "2": 30, "3": 21, "4": 2, "5": 2, "6": 2, "7 to 24": 13}, "modes_that_carry_the_most_heat": [{"branch": 3, "at": "q = (1/11, 0, 0)", "equivalent_wavevectors": 4, "frequency_cm-1": 17, "speed_km_per_s": 3.6, "lifetime_ps": 200, "percent_of_heat": 5.1}, {"branch": 1, "at": "q = (1/11, 0, 0)", "equivalent_wavevectors": 4, "frequency_cm-1": 11, "speed_km_per_s": 2.3, "lifetime_ps": 420, "percent_of_heat": 4.3}, {"branch": 2, "at": "q = (1/11, 0, 0)", "equivalent_wavevectors": 4, "frequency_cm-1": 11, "speed_km_per_s": 2.3, "lifetime_ps": 420, "percent_of_heat": 4.2}, {"branch": 3, "at": "q = (1/11, 0, 1/5)", "equivalent_wavevectors": 8, "frequency_cm-1": 27, "speed_km_per_s": 3.7, "lifetime_ps": 74, "percent_of_heat": 3.7}, {"branch": 3, "at": "q = (1/11, 1/11, 0)", "equivalent_wavevectors": 4, "frequency_cm-1": 26, "speed_km_per_s": 3.8, "lifetime_ps": 130, "percent_of_heat": 3.1}, {"branch": 2, "at": "q = (1/11, 0, 1/5)", "equivalent_wavevectors": 8, "frequency_cm-1": 17, "speed_km_per_s": 2.3, "lifetime_ps": 150, "percent_of_heat": 2.9}, {"branch": 1, "at": "q = (1/11, 0, 1/5)", "equivalent_wavevectors": 8, "frequency_cm-1": 12, "speed_km_per_s": 1.6, "lifetime_ps": 250, "percent_of_heat": 2.5}, {"branch": 3, "at": "q = (0, 0, 1/5)", "equivalent_wavevectors": 2, "frequency_cm-1": 19, "speed_km_per_s": 3.6, "lifetime_ps": 160, "percent_of_heat": 2.4}], "heat_capacity_weighted_anharmonic_linewidth_percent_of_frequency": 2.1, "cubic_forces_at_classical_thermal_displacements_percent_of_harmonic": 26, "four_phonon_percent_of_heat_carrying_phonons_scattering": 30, "tunnelling_percent_of_conductivity": 2}, "ground_state": {"method": "r²SCAN+rVV10", "program": "dft", "energy_above_hull_meV_per_atom": 1, "magnetic_order": "none"}, "notes_on_the_results": {"notes": ["The conductivity would be 53% higher without four-phonon scattering, and unchanged in the relaxation-time approximation.", "Our own correction for the longest sound waves, which phono3py's mesh samples poorly, gives 15% of the conductivity.", "A separate calculation of its harmonic spectrum, by frozen waves, found no imaginary mode at its own wavevectors."]}, "run_times": {"this_property": ["Drawing of randomly displaced supercells: 1 s on 4 vCPUs (AMD EPYC).", "r²SCAN+rVV10 single point, 128 runs: from 8 s (24 atoms, 12 k-points) to 25 s (40 atoms, 16 k-points) on 16 vCPUs (AMD EPYC), summing to 28 min.", "r²SCAN+rVV10 single point, 16 runs (24 atoms, 9 k-points): 10 to 26 s each on 4 vCPUs, summing to 5.4 min.", "r²SCAN DFPT permittivity and Born charges with their ground state (8 atoms, 147 k-points, 147-point k-mesh for the density and further k-points of its own for the field's response): 44 s on 16 vCPUs (AMD EPYC).", "phono3py and FourPhonon, phonon Boltzmann transport with three-phonon scattering and randomly sampled four-phonon processes, after a fit of force constants to given forces (8 atoms, 1,210 three-phonon q-points): 3.3 min on 16 vCPUs (Intel Xeon).", "Together these used 8.9 vCPU-hours."]}}